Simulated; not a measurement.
{"material": "amorphous Si₁₅Se₅₂.₇Te₃₂.₃", "family": "chalcogenide glasses", "design": {"Ge": 0, "As": 0, "Sb": 0, "Si": 15, "Ga": 0, "chalcogens": {"Se": 62, "Te": 38}}, "nominal_atomic_percent": {"Si": 15, "Se": 52.7, "Te": 32.3}, "method": "One small cell of this glass, which a learned potential quenched from the melt. r²SCAN-D3 in the DFT code relaxed the atoms without spin, in a cell whose volume the potential had set, and HSE06 was run on the result. A gap lies between a cell's highest filled and lowest empty levels at Γ. The gap without tail states leaves about four orbitals per hundred atoms out of each band. The formation energy is from the elements' crystals, with no correction. The quench is many orders of magnitude faster than any real melt's, and the glass has no hydrogen or pores, so a deposited film may be denser or lighter. This composition may crystallise or unmix when it is really melted. In tests r²SCAN-D3 lowered the potential's resting cells by 20 to 75 meV/atom, so the potential's structures are approximate.", "check_against_measurements": "None of these values has been checked against measurements.", "atoms_in_the_cell": {"Se": 43, "Si": 12, "Te": 26}, "shows_crystalline_order": false, "formation_energy_ev_per_atom": -0.108, "r2scan_gap_ev": 0.866, "r2scan_gap_without_tail_states_ev": 1.345, "hse06_gap_ev": 1.264, "hse06_gap_without_tail_states_ev": 1.81, "relaxation": {"converged": true, "steps": 31, "energy_change_ev": -3.48, "largest_force_left_ev_per_angstrom": 0.03}, "structure_from_the_learned_potential": {"cubic_cell_side_angstrom": 13.984, "positions_angstrom": {"Se": [[9.573, 3.771, 8.416], [8.168, 8.455, 11.332], [6.109, 12.512, 1.38], [9.134, 1.399, 11.087], [9.963, 8.316, 12.791], [13.299, 0.442, 3.174], [11.103, 4.387, 12.776], [10.768, 6.422, 5.97], [6.587, 5.676, 13.54], [9.331, 9.07, 2.775], [10.834, 2.05, 5.338], [7.681, 6.99, 7.838], [4.106, 13.678, 5.758], [12.282, 9.639, 10.059], [0.501, 7.507, 4.803], [4.475, 11.372, 6.203], [1.799, 11.546, 8.694], [0.939, 4.572, 3.63], [12.474, 2.783, 11.676], [5.091, 9.775, 9.572], [3.953, 1.482, 0.601], [0.397, 6.275, 10.536], [3.155, 13.492, 3.606], [12.683, 8.053, 0.771], [1.561, 9.204, 8.041], [11.428, 9.417, 3.923], [6.313, 1.75, 3.207], [7.483, 0.798, 7.246], [10.684, 3.347, 0.873], [1.809, 2.49, 11.535], [9.636, 12.556, 5.166], [11.912, 12.983, 11.478], [10.881, 13.635, 8.266], [0.649, 13.979, 0.05], [10.825, 0.997, 0.503], [7.051, 3.341, 13.797], [5.208, 13.235, 9.366], [0.676, 10.894, 2.433], [4.26, 8.682, 13.298], [4.605, 4.938, 2.115], [8.166, 11.009, 8.125], [7.747, 4.004, 5.448], [11.573, 11.741, 1.015]], "Si": [[12.606, 9.969, 2.032], [4.073, 11.472, 8.454], [8.959, 2.463, 6.642], [8.914, 12.995, 7.29], [8.94, 5.345, 6.87], [0.137, 12.966, 12.059], [11.253, 13.9, 6.037], [6.613, 11.486, 9.756], [4.879, 0.236, 2.279], [11.11, 1.028, 12.215], [13.532, 12.727, 1.639], [5.486, 2.948, 1.44]], "Te": [[5.333, 10.493, 2.845], [3.346, 3.888, 4.162], [11.394, 9.303, 7.708], [7.833, 11.53, 11.951], [4.209, 7.152, 6.122], [11.884, 7.32, 11.107], [13.608, 13.291, 5.448], [3.991, 4.364, 8.627], [13.915, 3.443, 7.717], [1.275, 5.092, 13.576], [3.345, 11.058, 13.117], [6.775, 7.964, 5.623], [4.237, 3.05, 11.031], [11.094, 5.348, 3.644], [1.522, 0.178, 10.3], [7.379, 5.985, 11.107], [6.239, 8.664, 0.983], [9.07, 6.584, 2.261], [0.45, 6.147, 8.014], [2.455, 2.51, 7.241], [1.207, 7.501, 0.936], [7.519, 0.233, 12.708], [2.834, 8.412, 4.097], [0.809, 10.518, 12.16], [13.789, 9.625, 6.161], [0.429, 3.288, 1.497]]}}, "structure_relaxed_by_dft": {"cubic_cell_side_angstrom": 13.984, "positions_angstrom": {"Se": [[9.708, 3.808, 8.3], [8.062, 7.351, 10.972], [6.397, 12.332, 1.618], [8.959, 1.046, 10.983], [9.379, 6.865, 12.82], [13.89, 0.803, 3.599], [10.709, 4.619, 12.113], [10.327, 6.798, 5.988], [5.572, 5.505, 13.353], [9.512, 8.916, 2.821], [10.713, 1.948, 5.121], [7.394, 6.911, 7.769], [4.936, 13.383, 5.674], [12.42, 9.649, 9.869], [0.692, 7.824, 4.967], [4.512, 11.052, 6.144], [2.121, 11.375, 9.162], [1.175, 4.698, 4.065], [12.269, 2.618, 11.276], [5.346, 9.464, 9.368], [4.223, 1.542, 0.751], [0.429, 6.13, 10.083], [3.584, 13.714, 3.768], [12.271, 9.066, 0.218], [1.733, 9.108, 8.668], [11.572, 9.334, 3.853], [6.891, 1.618, 3.045], [7.56, 0.831, 7.319], [11.056, 3.875, 0.358], [1.745, 2.659, 11.347], [9.733, 12.402, 5.322], [11.734, 12.906, 12.009], [10.976, 13.842, 8.307], [0.522, 0.411, 0.335], [10.278, 1.624, 0.37], [7.199, 3.925, 0.161], [5.377, 12.997, 9.443], [0.555, 11.174, 2.555], [4.403, 9.12, 12.821], [4.878, 4.857, 2.688], [8.254, 11.018, 8.048], [7.754, 3.98, 5.378], [11.394, 12.458, 1.743]], "Si": [[12.418, 10.43, 2.051], [4.288, 11.259, 8.417], [8.999, 2.468, 6.566], [9.021, 13.045, 7.397], [8.806, 5.341, 6.862], [13.96, 13.177, 12.463], [11.265, 13.926, 6.049], [6.783, 11.221, 9.804], [5.296, 0.195, 2.274], [10.929, 1.09, 12.174], [13.547, 13.171, 2.007], [5.735, 3.032, 1.656]], "Te": [[4.489, 10.712, 2.561], [3.413, 3.571, 4.424], [12.003, 9.921, 7.431], [7.949, 11.132, 12.026], [4.244, 7.681, 5.925], [12.181, 7.177, 10.665], [13.685, 13.371, 5.71], [3.98, 3.625, 8.122], [13.751, 2.809, 7.587], [0.659, 5.422, 13.926], [3.557, 11.42, 12.911], [6.972, 7.861, 5.415], [4.216, 2.72, 10.744], [11.431, 5.562, 4.048], [1.181, 0.29, 10.529], [6.144, 5.562, 10.909], [5.323, 8.468, 1.33], [9.775, 6.442, 2.0], [0.234, 5.435, 7.593], [2.35, 1.716, 7.11], [0.645, 7.997, 0.674], [7.493, 13.761, 12.635], [2.99, 8.056, 3.436], [0.829, 10.815, 12.601], [0.748, 9.867, 6.423], [13.803, 3.84, 2.058]]}}, "run_times": ["a learned potential's quench at 0.5 K/ps in LAMMPS, 4 melts to a run, 4 runs (399 to 400 atoms): 4,478 to 5,227 s each on 4 vCPUs (AMD EPYC).", "a learned potential's quench of 6 small cells in LAMMPS (80 atoms): 214 s on 4 vCPUs (AMD EPYC).", "r²SCAN-D3 relaxation, 6 runs (80 to 81 atoms): 362 to 782 s each on 16 vCPUs (AMD EPYC, Intel Xeon).", "r²SCAN-D3 single point, 6 runs (80 to 81 atoms): 10 to 18 s each on 16 vCPUs (AMD EPYC, Intel Xeon).", "HSE06 single point, 6 runs (80 to 81 atoms): 26 to 43 s each on 16 vCPUs (AMD EPYC)."]}